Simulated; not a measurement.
{"reaction": "HfH3Cl + BH3 → HfH4 + BH2Cl", "what": "Exchange of ligands in the gas: Cl on Hf changes places with H on the B of BH3.", "about": "One reaction of two uncharged molecules in the gas. The first is a precursor for atomic layer or chemical vapour deposition, a fragment of one or the product of its earlier exchanges, and the other a co-reactant, etchant, by-product or radical that it may meet. Such reactions run where doses overlap, and are only analogues of those on a surface. The reaction was listed by rule, so the same pair may react faster in another way, and its molecules may never have been made. Each is taken as a monomer, though some, such as BH3 and many of Al's, dimerise. Formulas show which atoms are joined, and no multiple bonds.", "method": {"program": "PySCF 2.15.1, in Gaussian basis sets with density fitting. Elements beyond Kr have scalar-relativistic core potentials, and lighter ones no relativity.", "search": "The learned potential OrbMol-v2 searched each molecule's shapes, conformers and spins. It sought the path from random guesses with the bonds half made, and by drawing the free molecules together, and followed each saddle down on both sides. Isomers of one complex are taken to interconvert freely.", "structures": "The lowest few forms of each molecule and the lowest path's saddles were relaxed in ωB97X-D3(BJ), in def2-TZVP with def2-SVP on C and H. So were that path's intermediates, and the reactants' complex and the deepest one where the potential binds them by over 34 kJ/mol, in one whole spin. That functional also gave the harmonic vibrations (by finite differences), the dipoles, the Mayer bond orders and the Hirshfeld charges, whose free atoms are spherical, spin-restricted Hartree–Fock ones.", "energies": "Single points on those structures in def2-TZVPD, with no counterpoise correction. ωB97M-V is the main method, and each molecule has the spin that is lowest in it. Open shells are unrestricted, and so is a singlet saddle, pair's complex or molecule with a partly filled d shell, where ωB97X-D3(BJ) finds that lower. Those states were tested for stability only in that functional, from which the others start. The d⁰ molecules of Cr, Ru and Os were tested too, unless a doubt says otherwise, but are taken as open shells only where all four functionals prefer that by 8 kJ/mol or more, since exact exchange favours it. Other singlet molecules are restricted and untested. r²SCAN has no exact exchange, and usually puts barriers too low. Spin–orbit coupling is left out, but for the levels of free O, OH and halogen atoms, which are from separate first-order PBE0 runs in our DFT code.", "CCSD(T)": "On restricted Hartree–Fock orbitals with a frozen core, in def2-TZVPP, plus MP2's change on going to def2-QZVPP. It isn't extrapolated to a complete basis. Transition metals' outer s and p shells, and the d shells of Ga to Br and In to I, are correlated in these valence bases with no counterpoise correction, which overbinds their saddles and complexes (by up to 26 kJ/mol, or 39%, in a few tests in MP2).", "thermal_terms": "Ideal gases at 1 bar, of rigid rotors with unscaled harmonic vibrations, each in one conformer. The entropy of modes under about 100 cm⁻¹ is damped by Grimme's formula. All the methods share these terms.", "rates": "Transition-state theory from the free reactants over each saddle, with Eckart's tunnelling. That is in series with their meeting, as hard spheres 5 Å across, and with the products' parting, by detailed balance with such a meeting (or for a single product, with its falling apart at kT/h). They're forward rates, in the limit of high pressure, with any complex in a steady state. An error of 10 kJ/mol changes one eightfold at 300 °C. The shared entropies' error can be tenfold too, and isn't in the spread."}, "known_errors": ["Against measurements on small molecules, ωB97M-V missed three of our five marks. Its reaction enthalpies are off by 7 kJ/mol on average (8%) in 27 cases with no transition metal, which passed, and by 20 (24%) in 14 with one, which missed. Its 16 rates of abstraction are off threefold on average, which passed. Its 12 other rates are off twentyfold, and their changes between like cases by 106%, which missed. The worst are its only two of transition metals: Ti(NMe2)4 with NH3 is ten million times too slow, for no known reason, and Fe(CO)4 with H2, which changes spin, 20,000 times too fast. Its 20 activation energies are off by 7 kJ/mol (42%), which missed. In that order CCSD(T), which lacks that Ti case, is off by 6%, 16%, elevenfold, eightfold and 21%. Four more cases have no calculated rate. Nearly all the rates are of silanes and germanes, and none is of Mo, W, Ru, Rh or Ir, nor of an exchange between centres, a silylation, an addition to an oxo or a transfer of O.", "In 47 random cases with a rate, most of them small, a separate search from other random starts gave one over ten times higher in 1 (2%), by 300,000 times, and over ten times lower in 2.", "DFT refines only the potential's lowest saddle for a stage, unless that fails. "], "molecules": {"HfH3Cl": {"spin": "singlet", "reacting_bonds": ["Hf–Cl 2.32 Å, order 1.15"], "charges_e": ["Hf +0.72"], "dipole_D": 0.52, "symmetry_number": 3}, "BH3": {"spin": "singlet", "reacting_bonds": ["B–H 1.20 Å, order 0.98"], "charges_e": ["B +0.18"], "dipole_D": 0.0, "symmetry_number": 6}, "HfH4": {"spin": "singlet", "reacting_bonds": ["Hf–H 1.85 Å, order 0.96"], "charges_e": ["Hf +0.76"], "dipole_D": 0.01, "symmetry_number": 12}, "BH2Cl": {"spin": "singlet", "reacting_bonds": ["B–Cl 1.74 Å, order 1.32"], "charges_e": ["B +0.17"], "dipole_D": 0.64, "symmetry_number": 2}}, "reaction_enthalpy_at_298_K_kJ_mol": {"ωB97M-V": 123.6, "PW6B95-D3(BJ)": 123.9, "PBE0-D3(BJ)": 121.8, "r²SCAN-D4": 126.8, "CCSD(T)": 130.8, "range": "9.0 kJ/mol, 7% of their mean size", "signs": "agree"}, "of_which_zero_point_kJ_mol": -3.0, "reaction_entropy_at_298_K_J_mol_K": -1.1, "ωB97M-V_reaction_free_energy_at_1_bar_kJ_mol": {"100 °C": 124.0, "200 °C": 124.3, "300 °C": 124.5, "400 °C": 124.8}, "paths": [{"whole_spin": "singlet", "tries": 64, "path": "The lowest found. A lower one may exist.", "stages": [{"no_barrier": "On the potential the free reactants can fall together into the products' complex with no barrier. ωB97X-D3(BJ) single points at 22 places on that approach, from +1 to -100 kJ/mol over those molecules in their lowest spins, show none over 4 kJ/mol, though one between two of them wouldn't show, and that functional and basis tend to bind more than ωB97M-V does."}], "lowest_complexes_found": [{"what": "the reactants' complex", "enthalpy_over_the_free_reactants_at_298_K_kJ_mol": {"ωB97M-V": -233.7, "PW6B95-D3(BJ)": -249.5, "PBE0-D3(BJ)": -255.7, "r²SCAN-D4": -253.7, "range": "22.0 kJ/mol, 9% of their mean size", "signs": "agree"}, "entropy_at_298_K_J_mol_K": -142.4, "parting": ["Hf–Cl 2.33 Å, order 1.16", "B–H 1.26 Å, order 0.65"], "forming": ["Hf–H 2.09 Å, order 0.32", "B–Cl 4.00 Å, order 0.00"], "other_bonds_between_the_two": ["Hf–B 2.28 Å, order 0.53", "Hf–H 2.10 Å, order 0.29", "H–B 1.26 Å, order 0.67"], "charge_on_the_first_reactants_atoms_e": 0.13}]}], "rates": {"no_saddle": "The methods enter only by the reaction's free energy, so their agreement says nothing of the rate's error.", "°C": [100, 200, 300, 400], "log10_rate_constant_cm3_per_molecule_and_s": {"ωB97M-V": [-26.8, -23.1, -20.7, -19.0], "PW6B95-D3(BJ)": [-26.9, -23.1, -20.7, -19.0], "PBE0-D3(BJ)": [-26.6, -22.9, -20.5, -18.9], "r²SCAN-D4": [-27.3, -23.5, -21.0, -19.3], "CCSD(T)": [-27.8, -23.9, -21.4, -19.6], "range": [1.2, 1.0, 0.9, 0.7]}, "ωB97M-V_log10_chance_per_collision": [-17.6, -14.0, -11.6, -9.9], "ωB97M-V_limited_at_300_°C_by": "the products' parting, so this is only a ceiling, and the need to line up can make the real rate far lower"}, "doubts": ["Some of these results are doubtful; see the notes after them."], "notes_on_the_results": {"doubts": ["At 100 °C and 1 bar a complex's free energy in ωB97M-V is 180 kJ/mol under both the free reactants' and the products'. So once collisions have cooled it the pair can be held there, and the products may come far more slowly than this rate, which counts only free reactants."]}, "run_times": ["search over shapes, conformers and spins, with the learned potential OrbMol-v2, 4 runs (4 to 5 atoms): 12 to 21 s each on 4 vCPUs (AMD EPYC, Intel Xeon).", "ωB97X-D3(BJ) relaxations and vibrations, and single points in four functionals, in PySCF, 4 runs (4 to 5 atoms): 14 to 71 s each on 4 vCPUs (AMD EPYC).", "search for a reaction's path, with the learned potential OrbMol-v2 (9 atoms): 167 s on 16 vCPUs (AMD EPYC).", "ωB97X-D3(BJ) single points along a path, in PySCF (9 atoms): 203 s on 4 vCPUs (Intel Xeon).", "ωB97X-D3(BJ) relaxation of a complex, its vibrations, and single points in four functionals, in PySCF (9 atoms): 379 s on 4 vCPUs (Intel Xeon).", "CCSD(T) in a triple-zeta basis, and MP2 in that and a quadruple-zeta one, in PySCF, 4 runs (4 to 5 atoms): 5 to 83 s each on 4 vCPUs (AMD EPYC, Intel Xeon)."]}